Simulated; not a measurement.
{"series": "Adsorption of NHx on α-cristobalite SiO₂(101) with 4.9 F per nm²", "what_changes": "the number of H", "about": "These values are gathered from the members' own records, and the series may have further members that aren't given here. A pair of members is compared in the methods that have both. The methods disagree on it if two put it in opposite orders, each by more than any stated margin, and it's otherwise too close to tell if one is within that margin. Signs are counted likewise. A percentage is null where the mean size is within the margin. Agreement between methods doesn't show that they're right.", "quantities": [{"quantity": "adsorption energy, in eV", "methods_and_checks": ["Plane-wave PAW DFT, with one adsorbate in a periodic slab's cell. A learned potential proposed the poses, r²SCAN+rVV10 relaxed the best, and the other functionals took its lowest structure, which they relaxed again on metals and left as it was elsewhere, so another form may be lower in them. Each value is for the lowest structure found in which the adsorbate stays whole, counted from the clean slab and the free adsorbate, and is negative for binding. A member that reacted in every start, or in effect in its lowest structure, is missing. Reactions weren't searched for and no barrier was calculated, so a member with no remark on a lower product may be only metastable too. Members can also differ in their cell, as each one's coverage shows, and unlike surfaces in their slab's thickness and in how fully they're ended."], "members": [{"member": "N", "note": "0.6 per nm²; N bonded to the surface's Si at 1.75 Å, with 1 Si–O bond of the slab opened, reaching below the outermost atoms; the search also met a lower product of a reaction, at -0.65 eV in r²SCAN+rVV10; its class is unchecked against measurements", "r²SCAN+rVV10": -0.2, "rev-vdW-DF2": -0.56, "RPBE-D3": -0.41, "HSE06-D3": -0.21, "ωB97M-V": -0.13}, {"member": "NH2", "note": "0.6 per nm²; no bond to the surface; its class is unchecked against measurements", "r²SCAN+rVV10": -0.3, "rev-vdW-DF2": -0.25, "RPBE-D3": -0.24, "HSE06-D3": -0.27, "ωB97M-V": -0.29}, {"member": "NH3", "note": "0.6 per nm²; no bond to the surface; its class is unchecked against measurements", "r²SCAN+rVV10": -0.34, "rev-vdW-DF2": -0.28, "RPBE-D3": -0.28, "HSE06-D3": -0.31, "ωB97M-V": -0.33}], "agreement": {"margin": 0.05, "all methods": {"on_each_member's_sign": {"agree": 3, "disagree": 0}, "on_each_pair's_order": {"agree": 0, "disagree": 2, "too_close_to_tell": 1}}, "rev-vdW-DF2 against r²SCAN+rVV10": {"on_each_member's_sign": {"agree": 3, "disagree": 0}, "on_each_pair's_order": {"agree": 0, "disagree": 2, "too_close_to_tell": 1}, "mean_difference": -0.0833, "mean_absolute_difference_as_percent_of_the_mean_size": 56.0, "mean_absolute_difference_in_changes_between_members_as_percent_of_their_mean_size": 300.0}, "RPBE-D3 against r²SCAN+rVV10": {"on_each_member's_sign": {"agree": 3, "disagree": 0}, "on_each_pair's_order": {"agree": 0, "disagree": 2, "too_close_to_tell": 1}, "mean_difference": -0.03, "mean_absolute_difference_as_percent_of_the_mean_size": 39.3, "mean_absolute_difference_in_changes_between_members_as_percent_of_their_mean_size": 192.9}, "HSE06-D3 against r²SCAN+rVV10": {"on_each_member's_sign": {"agree": 3, "disagree": 0}, "on_each_pair's_order": {"agree": 2, "disagree": 0, "too_close_to_tell": 1}, "mean_difference": 0.0167, "mean_absolute_difference_as_percent_of_the_mean_size": 8.3, "mean_absolute_difference_in_changes_between_members_as_percent_of_their_mean_size": 28.6}, "ωB97M-V against r²SCAN+rVV10": {"on_each_member's_sign": {"agree": 3, "disagree": 0}, "on_each_pair's_order": {"agree": 2, "disagree": 0, "too_close_to_tell": 1}, "mean_difference": 0.03, "mean_absolute_difference_as_percent_of_the_mean_size": 10.7, "mean_absolute_difference_in_changes_between_members_as_percent_of_their_mean_size": 42.9}}}]}